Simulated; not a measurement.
{"material": "R3c BiFeO₃(11-20) on Pnma CaTiO₃(001)", "family": "junctions of semiconductors and insulators", "design": {"substrate": "CaTiO3", "film": "BiFeO3", "fit": 1}, "method": "One abrupt interface between two stoichiometric slabs in vacuum, at 0 K, with the film strained to the substrate. Indices are on the axes of each space group's standard setting. Each crystal was relaxed beforehand in r²SCAN+rVV10 in VASP. The learned potential PET-MAD ranked its faces and endings, and with D3 chose the arrangement, and but for magnetic metals and some other magnets set the film's thinning and inner displacements and each slab's far face, which DFT holds as they are. r²SCAN+rVV10 in our DFT code (PAW, 480 eV, dipole correction) relaxed up to 6 Å on each side of the interface, and the same atoms of each slab alone, for up to three pairs of endings. The values are those of the pair with the highest work of separation less the cost of its two cuts, which is the potential's less what the bare slabs gain in DFT. Band edges are those of the unstrained bulk crystals in HSE06, plus any spin–orbit shift from r²SCAN in VASP, lined up by the atoms' potentials in each slab's middle, and followed to the interface along any field there.", "check_against_measurements": {"summary": "The valence offsets were compared with published measurements on 103 pairs, whatever face was measured, and the conduction offsets on 40, many of them derived from measured gaps. They were 0.91 and 0.93 eV off (root mean square). Half of the valence offsets were within 0.38 eV, but 19 missed by over 1 eV, and the worst by 3.9 eV. Sorted afterwards, those with a face that is said to be made neutral by a partly filled plane, or with a warning of a field, did no better than predicting no change, and those with a gap of over 6 eV were about 1.2 eV off. The work and the dipole are unchecked. About a fifth of the library was added after this comparison: most of its magnets, ordered alloys and semimetals, every crystal of over 24 atoms, and those with Pr, Nd or a noble gas.", "properties": {"valence offset": {"bar": "missed, with a mean error in a change of 0.92 eV, against a bar of 0.35 and 1.76 for predicting no change", "least_change_taken_as_resolved": "0.95 eV"}, "conduction offset": {"bar": "missed, with a mean error in a change of 0.70 eV, against a bar of 0.35 and 1.42 for predicting no change", "least_change_taken_as_resolved": "0.95 eV"}}}, "known_limit": "Our DFT code often warns that a k-mesh, which is shifted off Γ, lacks the crystal's symmetry. For 107 bulk crystals with that warning, the HSE06 gaps were within 0.1 eV of VASP's. Its effect on the slabs is untested.", "warnings": ["HSE06 can miss a magnet's gap by over 1 eV. It makes those of iron(III)'s and chromium(III)'s oxides too wide, and those of manganese(II)'s compounds too narrow.", "Nothing tests how far the two crystals would react in time, or whether this interface could be grown. Other faces, endings or oxygen contents can give very different values."], "caution": "Some of these results are doubtful; see the notes after them.", "substrate": {"formula": "CaTiO3", "space_group": "Pnma", "lattice_lengths_A": [5.444, 7.62, 5.363], "face": "(001)", "cells_in_the_ending": 1, "outer_planes_before_relaxing": "O₂, O at 0.7 Å, Ca₂Ti₂ at 1.1 Å, O at 1.5 Å", "on_the_relaxed_bare_face": "each element's outermost atom lies at a depth of 0.0 Å for O, 0.7 Å for Ca and 0.9 Å for Ti", "hse06_gap_eV": 3.93, "r2scan_rvv10_gap_without_spin_orbit_coupling_eV": 2.82, "spin_orbit_coupling_included": false, "bare_ionisation_energy_eV": 7.32, "bare_electron_affinity_eV": 3.4}, "film": {"formula": "BiFeO3", "space_group": "R3c", "lattice_lengths_A": [5.558, 5.558, 13.717], "face": "(11-20)", "cells_in_the_ending": 1, "outer_planes_before_relaxing": "O, O at 0.4 Å, O at 1.1 Å, Bi₂Fe₂ at 1.5 Å (the cut goes through a plane of O₃, and leaves it partly filled, with O)", "on_the_relaxed_bare_face": "each element's outermost atom lies at a depth of 0.0 Å for O, 0.9 Å for Bi and 1.1 Å for Fe", "space_group_note": "The group is that without the spins. The cell was relaxed in a magnetic order of lower symmetry.", "note": "The lattice lengths are the unstrained crystal's, and the bare levels the strained film's.", "hse06_gap_eV": 3.38, "r2scan_rvv10_gap_without_spin_orbit_coupling_eV": 1.89, "spin_orbit_coupling_included": false, "bare_ionisation_energy_eV": 7.18, "bare_electron_affinity_eV": 3.8}, "fit": "1 cell of BiFeO₃(11-20) on 1 of CaTiO₃(001), with [1-10-1] along [100], in 41.5 Å² and 140 atoms; the film is strained by −2.4% and −3.4% in the plane and +1.9% along its normal", "values": {"valence_offset_eV": 0.98, "conduction_offset_eV": 0.43, "work_of_separation_J_per_m2": 2.5, "shortest_distance_across_A": 1.92, "interface_dipole_eV": 0.83, "alignment": "staggered (type II), with the lower conduction edge in CaTiO₃ and the higher valence edge in BiFeO₃"}, "standard_errors": {"work_of_separation_J_per_m2": 0.03, "valence_offset_eV": 0.08, "conduction_offset_eV": 0.08, "interface_dipole_eV": 0.09}, "definitions": {"valence_offset_eV": "The film's valence edge less the substrate's.", "conduction_offset_eV": "The film's conduction edge less the substrate's.", "work_of_separation_J_per_m2": "The energy to part the interface into two relaxed slabs, with the film still strained.", "shortest_distance_across_A": "The shortest distance between an atom of the substrate and one of the film.", "interface_dipole_eV": "How far joining raises the film's levels against the substrate's, from where a common vacuum level puts them.", "standard_errors": "Rough allowances for tied endings, a field in a slab, charge in r²SCAN's bands or a semimetal's gap on the k-mesh. They aren't statistical, and leave out the method's own error."}, "search": ["the learned potential PET-MAD, with D3's dispersion, relaxed 48 placings of 3 pairs of endings, and has a work of separation of 2.74 J/m² for this one", "CaTiO₃ ends, before relaxing and in one cell of its face, in O₂, O at 0.7 Å, Ca₂Ti₂ at 1.1 Å, O at 1.5 Å", "BiFeO₃ ends, before relaxing and in one cell of its face, in O, O at 0.4 Å, O at 1.1 Å, Bi₂Fe₂ at 1.5 Å (the cut goes through a plane of O₃, and leaves it partly filled, with O)", "the potential has no spin, and was given Ga in place of Fe"], "other_endings": ["in the same DFT with BiFeO₃ ending in O, O at 0.4 Å, O at 1.3 Å, Bi₂Fe₂ at 1.7 Å (the cut goes through a plane of O₂, and leaves it partly filled, with O), which ranks 0.00 J/m² behind: valence offset +0.82 eV, conduction offset +0.28 eV, dipole +0.66 eV and work of separation 2.44 J/m², with a bare ionisation energy of 7.16 eV for BiFeO₃ and O–Ti nearest across (its joined cell's furthest atom, of O, moved 0.61 Å)", "in the same DFT with BiFeO₃ ending in O₂, O at 0.9 Å, Bi₂Fe₂ at 1.3 Å, O at 1.7 Å (the cut goes through a plane of O₃, and leaves it partly filled, with O₂), which ranks 0.05 J/m² behind: valence offset +0.82 eV, conduction offset +0.27 eV, dipole +0.66 eV and work of separation 2.44 J/m², with a bare ionisation energy of 7.16 eV for BiFeO₃ and O–Ti nearest across (its joined cell's furthest atom, of O, moved 2.25 Å; less sure, for a rearranged joined cell and a rearranged bare slab)", "another pair of endings ties with the first, in this ranking or in the potential's alone, so its values could have come first"], "bonding": "shortest distance across 1.92 Å (Fe–O, the film's atom first); contacts within 1.17 times their covalent radii and 0.7 Å of both atoms' shortest: Fe–O 4.8 per nm² at 1.92–1.94 Å, O–Ti 4.8 per nm² at 1.96–1.99 Å, O–Ca 4.8 per nm² at 2.35–2.40 Å, Bi–O 2.4 per nm² at 2.48 Å", "magnetism": ["bulk BiFeO₃ is antiferromagnetic, with 4.0 µB on Fe, which came lowest from 6 collinear starts in VASP's r²SCAN before it was relaxed, by 89 meV for each magnetic atom; longer and non-collinear orders weren't tried, and the real crystal's may differ", "in our DFT code's spheres, which differ from VASP's, its magnetic atoms nearest the interface have 3.7 to 3.8 µB on Fe, against 3.6 µB on Fe at the bare face; inside the slab they have 3.7 µB on Fe", "BiFeO₃'s cells are counted as magnetic ones, and its slab's moments needn't cancel", "BiFeO₃'s edges leave out spin–orbit coupling", "with spins started as in the bulk, the joined cell has 0.0 µB, and its parts 0.0"], "moments_of_the_structures_atoms_bohr_magnetons": [0.0, 0.0, -0.0, 0.0, -0.0, -0.0, 0.0, -0.0, -0.0, 0.0, 0.0, 0.0, -0.0, 0.0, 0.0, -0.0, 0.0, -0.0, 0.0, 0.0, -0.0, -0.0, -0.0, 0.0, 0.0, -0.0, -0.0, -0.0, -0.0, 0.0, -0.0, 0.0, 0.0, -0.0, 0.0, -0.0, -0.0, 0.0, -0.0, 0.0, -0.0, 0.0, -0.0, -0.0, 0.0, -0.0, -0.0, 0.0, -0.0, 0.0, -0.0, 0.0, -0.0, 0.0, 0.0, -0.0, -0.0, 0.0, -0.01, 0.0, -0.0, 0.0, 0.0, 0.0, 0.02, -0.02, -0.0, 0.0, -0.14, 0.13, -0.14, 0.08, -0.03, 0.0, -0.0, 3.6, -3.55, 0.05, -0.01, 0.07, 0.04, -0.04, -0.05, -0.0, 0.0, 3.65, -3.68, 0.03, 0.05, 0.05, -0.07, -0.05, -0.04, -0.0, 0.0, 3.7, -3.7, 0.04, 0.05, 0.06, -0.06, -0.06, -0.04, -0.0, 0.0, 3.7, -3.7, 0.04, 0.06, 0.06, -0.06, -0.05, -0.04, -0.0, 0.0, 3.71, -3.7, 0.04, 0.06, 0.06, -0.06, -0.05, -0.04, -0.0, 0.0, 3.7, -3.71, 0.05, 0.07, 0.07, -0.07, -0.07, -0.02, -0.0, 0.0, 3.75, -3.74, 0.02, -0.06, 0.06], "structure": {"cell_A": [[5.444, 0.0, 0.0], [0.0, 7.62, 0.0], [0.0, 0.0, 51.2]], "symbols": "O O O Ca Ti Ti Ca O O O O O O Ca Ti Ti Ca O O O O O O Ca Ti Ti Ca O O O O O O Ca Ti Ti Ca O O O O O O Ca Ti Ti Ca O O O O O O Ca Ti Ti Ca O O O O O O Ca Ti Ti Ca O O O O O O Bi Bi Fe Fe O O O O O O Bi Bi Fe Fe O O O O O O Bi Bi Fe Fe O O O O O O Bi Bi Fe Fe O O O O O O Bi Bi Fe Fe O O O O O O Bi Bi Fe Fe O O O O O O Bi Bi Fe Fe O O O", "substrate_atoms": 70, "positions_from_the_learned_potential_A": [[1.77, 3.75, 6.64], [1.77, 0.07, 6.64], [5.26, 5.72, 7.11], [2.92, 1.91, 7.55], [0.28, 7.57, 7.56], [0.28, 3.86, 7.57], [2.89, 5.72, 7.34], [5.28, 1.91, 7.58], [3.81, 4.02, 8.65], [3.81, 7.42, 8.65], [1.05, 4.06, 9.19], [1.05, 7.37, 9.19], [2.57, 1.9, 9.82], [5.23, 5.72, 10.22], [2.79, 0.01, 10.2], [2.79, 3.81, 10.2], [0.24, 1.91, 10.27], [2.84, 5.72, 10.61], [4.3, 3.5, 11.35], [4.3, 0.31, 11.35], [1.58, 3.51, 11.79], [1.58, 0.3, 11.79], [0.1, 5.72, 12.5], [2.95, 1.9, 12.86], [0.0, 0.0, 12.91], [0.0, 3.81, 12.91], [2.5, 5.72, 12.95], [5.34, 1.9, 13.32], [3.86, 4.11, 14.03], [3.86, 7.32, 14.03], [1.14, 4.11, 14.47], [1.14, 7.32, 14.47], [2.62, 1.9, 15.18], [5.22, 5.72, 15.54], [2.72, 0.0, 15.59], [2.72, 3.81, 15.59], [0.22, 1.9, 15.63], [2.82, 5.72, 16.0], [4.3, 3.51, 16.71], [4.3, 0.3, 16.71], [1.58, 3.51, 17.15], [1.58, 0.3, 17.15], [0.1, 5.72, 17.86], [2.95, 1.9, 18.23], [0.0, 0.0, 18.27], [0.0, 3.81, 18.27], [2.5, 5.72, 18.31], [5.34, 1.9, 18.68], [3.87, 4.11, 19.38], [3.88, 7.32, 19.38], [1.15, 4.12, 19.82], [1.15, 7.31, 19.81], [2.62, 1.9, 20.52], [5.21, 5.72, 20.87], [2.71, 0.01, 20.94], [2.7, 3.82, 20.95], [0.22, 1.9, 21.0], [2.84, 5.71, 21.34], [4.3, 3.5, 22.04], [4.29, 0.28, 22.08], [1.6, 3.52, 22.49], [1.58, 0.3, 22.45], [0.08, 5.7, 23.18], [2.91, 1.92, 23.61], [5.43, 0.02, 23.61], [5.39, 3.85, 23.59], [2.58, 5.73, 23.65], [5.4, 1.89, 23.95], [3.86, 4.04, 24.71], [4.01, 7.34, 24.86], [1.57, 3.52, 44.56], [1.18, 0.2, 44.27], [2.65, 5.78, 43.66], [0.42, 5.9, 43.39], [0.47, 2.09, 43.52], [2.71, 7.6, 43.04], [2.69, 3.96, 43.12], [2.57, 1.87, 42.8], [1.14, 4.16, 41.98], [4.21, 7.19, 41.96], [1.41, 7.12, 41.69], [3.87, 3.98, 41.66], [5.3, 1.89, 40.85], [3.06, 2.08, 40.41], [3.04, 5.82, 40.39], [0.11, 3.83, 40.45], [0.06, 0.02, 40.44], [5.26, 5.68, 39.99], [3.81, 0.17, 39.28], [1.43, 3.43, 39.1], [4.15, 3.45, 38.94], [1.08, 0.14, 38.78], [2.55, 5.7, 38.02], [0.3, 5.91, 37.63], [0.3, 2.1, 37.63], [2.8, 0.02, 37.63], [2.8, 3.83, 37.62], [2.55, 1.89, 37.23], [1.07, 3.95, 36.47], [4.15, 7.26, 36.31], [1.43, 7.26, 36.11], [3.8, 3.95, 35.95], [5.27, 1.89, 35.18], [3.02, 2.1, 34.79], [3.02, 5.91, 34.8], [0.08, 3.83, 34.8], [0.08, 0.02, 34.79], [5.27, 5.7, 34.4], [3.8, 0.14, 33.64], [1.43, 3.45, 33.48], [4.15, 3.45, 33.28], [1.08, 0.14, 33.11], [2.55, 5.7, 32.35], [0.3, 5.91, 31.96], [0.3, 2.1, 31.96], [2.8, 0.02, 31.97], [2.8, 3.83, 31.95], [2.55, 1.89, 31.57], [1.07, 3.95, 30.81], [4.13, 7.26, 30.62], [1.42, 7.24, 30.48], [3.8, 3.97, 30.3], [5.25, 1.89, 29.53], [3.0, 2.08, 29.13], [3.0, 5.91, 29.15], [0.05, 3.83, 29.18], [0.07, 0.03, 29.18], [5.29, 5.69, 28.81], [3.85, 0.16, 27.93], [1.38, 3.44, 27.84], [4.11, 3.44, 27.67], [1.13, 0.19, 27.58], [2.53, 5.69, 26.73], [0.28, 5.86, 26.43], [0.31, 2.04, 26.41], [2.79, 0.02, 26.32], [2.8, 3.82, 26.3], [2.5, 1.89, 25.93], [1.11, 4.06, 25.2], [1.3, 7.24, 25.01]], "relaxed_positions_A": [[1.77, 3.75, 6.64], [1.77, 0.07, 6.64], [5.26, 5.72, 7.11], [2.92, 1.91, 7.55], [0.28, 7.57, 7.56], [0.28, 3.86, 7.57], [2.89, 5.72, 7.34], [5.28, 1.91, 7.58], [3.81, 4.02, 8.65], [3.81, 7.42, 8.65], [1.05, 4.06, 9.19], [1.05, 7.37, 9.19], [2.57, 1.9, 9.82], [5.23, 5.72, 10.22], [2.79, 0.01, 10.2], [2.79, 3.81, 10.2], [0.24, 1.91, 10.27], [2.84, 5.72, 10.61], [4.3, 3.5, 11.35], [4.3, 0.31, 11.35], [1.58, 3.51, 11.79], [1.58, 0.3, 11.79], [0.1, 5.72, 12.5], [2.95, 1.9, 12.86], [0.0, 0.0, 12.91], [0.0, 3.81, 12.91], [2.5, 5.72, 12.95], [5.34, 1.9, 13.32], [3.86, 4.11, 14.03], [3.86, 7.32, 14.03], [1.14, 4.11, 14.47], [1.14, 7.32, 14.47], [2.62, 1.9, 15.18], [5.22, 5.72, 15.54], [2.72, 0.0, 15.59], [2.72, 3.81, 15.59], [0.22, 1.9, 15.63], [2.82, 5.72, 16.0], [4.3, 3.51, 16.71], [4.3, 0.3, 16.71], [1.58, 3.51, 17.15], [1.58, 0.3, 17.15], [0.1, 5.72, 17.86], [2.95, 1.9, 18.23], [0.0, 0.0, 18.27], [0.0, 3.81, 18.27], [2.5, 5.72, 18.31], [5.34, 1.9, 18.68], [3.87, 4.12, 19.39], [3.87, 7.31, 19.39], [1.14, 4.11, 19.83], [1.15, 7.31, 19.82], [2.62, 1.9, 20.52], [5.2, 5.72, 20.86], [2.71, 0.0, 20.94], [2.71, 3.81, 20.95], [0.23, 1.9, 20.99], [2.84, 5.71, 21.35], [4.31, 3.48, 22.05], [4.29, 0.3, 22.08], [1.61, 3.52, 22.51], [1.6, 0.31, 22.47], [0.08, 5.7, 23.16], [2.93, 1.92, 23.6], [5.45, 0.01, 23.6], [5.42, 3.86, 23.58], [2.59, 5.73, 23.66], [5.41, 1.89, 23.98], [3.87, 4.05, 24.72], [4.01, 7.33, 24.86], [1.55, 3.54, 44.69], [1.16, 0.22, 44.4], [2.62, 5.8, 43.79], [0.39, 5.92, 43.52], [0.45, 2.11, 43.64], [2.68, 7.62, 43.17], [2.66, 3.97, 43.25], [2.55, 1.88, 42.93], [1.12, 4.18, 42.11], [4.18, 7.21, 42.09], [1.38, 7.14, 41.82], [3.85, 4.0, 41.79], [5.27, 1.9, 40.98], [3.04, 2.09, 40.54], [3.01, 5.84, 40.52], [0.08, 3.85, 40.58], [0.04, 0.03, 40.57], [5.23, 5.7, 40.12], [3.79, 0.18, 39.41], [1.4, 3.45, 39.23], [4.13, 3.46, 39.07], [1.05, 0.16, 38.91], [2.52, 5.71, 38.15], [0.27, 5.93, 37.75], [0.27, 2.12, 37.76], [2.78, 0.04, 37.76], [2.78, 3.85, 37.75], [2.53, 1.9, 37.36], [1.05, 3.97, 36.6], [4.13, 7.27, 36.44], [1.41, 7.28, 36.24], [3.77, 3.97, 36.08], [5.25, 1.9, 35.31], [2.99, 2.12, 34.92], [2.99, 5.93, 34.92], [0.06, 3.85, 34.93], [0.06, 0.04, 34.92], [5.25, 5.71, 34.53], [3.77, 0.16, 33.77], [1.4, 3.46, 33.61], [4.13, 3.46, 33.41], [1.05, 0.16, 33.24], [2.52, 5.71, 32.48], [0.27, 5.93, 32.09], [0.27, 2.12, 32.09], [2.78, 0.04, 32.1], [2.78, 3.85, 32.08], [2.53, 1.9, 31.7], [1.05, 3.97, 30.94], [4.11, 7.23, 30.73], [1.39, 7.22, 30.59], [3.75, 4.01, 30.39], [5.23, 1.9, 29.69], [3.01, 2.1, 29.21], [3.02, 5.91, 29.25], [0.08, 3.84, 29.25], [0.09, 0.04, 29.24], [5.26, 5.7, 28.86], [3.83, 0.21, 28.01], [1.39, 3.4, 27.89], [4.11, 3.4, 27.74], [1.12, 0.24, 27.63], [2.51, 5.7, 26.81], [0.29, 5.85, 26.43], [0.33, 2.03, 26.43], [2.83, 0.02, 26.36], [2.84, 3.82, 26.33], [2.49, 1.89, 25.91], [1.08, 4.11, 25.21], [1.27, 7.2, 25.03]], "largest_force_eV_per_A": 0.078}, "notes_on_the_results": {"warnings": ["BiFeO₃'s bare levels, and so the dipole, are those of its partly filled plane, and may be far from a real surface's. So may the line-up, where the crystals hardly bond."]}, "run_times": ["structure search with the learned potential PET-MAD and D3 (140 atoms): 574 s on 16 vCPUs (AMD EPYC).", "r²SCAN+rVV10 potentials and edges of a bulk crystal in our DFT code, 2 runs (10 to 20 atoms): 10 to 40 s each on 16 vCPUs (AMD EPYC).", "HSE06 band edges of a bulk crystal in our DFT code (20 atoms): 12 s on 60 vCPUs (AMD EPYC).", "HSE06 band edges of a bulk crystal in our DFT code (10 atoms): 28 s on 16 vCPUs (AMD EPYC).", "r²SCAN+rVV10 relaxation of a slab in our DFT code, 7 runs (70 to 140 atoms): 81 to 2,553 s each on 16 vCPUs (Intel Xeon).", "r²SCAN+rVV10 single point of a slab in our DFT code, 7 runs (70 to 140 atoms): 46 to 552 s each on 16 vCPUs (Intel Xeon)."]}